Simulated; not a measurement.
{"series": "Pairs of a vacancy of In with a defect on a site of In in In0.5Ga0.5As ordered in (001) planes, at the charge -1", "what_changes": "the partner", "about": "These values are gathered from the members' own records, and the series may have further members that aren't given here. A pair of members is compared in the methods that have both. The methods disagree on it if two put it in opposite orders, each by more than any stated margin, and it's otherwise too close to tell if one is within that margin. Signs are counted likewise. A percentage is null where the mean size is within the margin. Agreement between methods doesn't show that they're right.", "quantities": [{"quantity": "the relaxation volume with the Fermi level tied to the valence band's edge, in Å³", "methods_and_checks": ["Plane-wave PAW DFT, from supercells' stresses, with each method on its own lattice. Against measurements, and as a share of their mean size, HSE06 missed the volumes of 12 dopants in Si, Ge, GaAs and diamond by 20% on average, the pressure shifts of 16 levels in Si, Ge, GaAs and InP by 19%, and the traceless dipoles of 6 defects in Si and diamond by 26%, with every clear sign right. Most of those levels' shifts are largely the band's own. No other host was checked, and so no oxide or nitride."], "members": [{"member": "Si on a site of In", "HSE06": -42.1, "DD-r²SCAN": -41.2, "r²SCAN": -41.9}, {"member": "Sn on a site of In", "HSE06": -26.9, "DD-r²SCAN": -26.1, "r²SCAN": -26.7}], "agreement": {"margin": 0.7, "all methods": {"on_each_member's_sign": {"agree": 2, "disagree": 0}, "on_each_pair's_order": {"agree": 1, "disagree": 0}}, "DD-r²SCAN against HSE06": {"on_each_member's_sign": {"agree": 2, "disagree": 0}, "on_each_pair's_order": {"agree": 1, "disagree": 0}, "mean_difference": 0.85, "mean_absolute_difference_as_percent_of_the_mean_size": 2.5, "mean_absolute_difference_in_changes_between_members_as_percent_of_their_mean_size": 0.7}, "r²SCAN against HSE06": {"on_each_member's_sign": {"agree": 2, "disagree": 0}, "on_each_pair's_order": {"agree": 1, "disagree": 0}, "mean_difference": 0.2, "mean_absolute_difference_as_percent_of_the_mean_size": 0.6, "mean_absolute_difference_in_changes_between_members_as_percent_of_their_mean_size": 0.0}}}]}